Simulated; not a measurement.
{"formula": "Ca2WN3", "space_group": "P-1", "property": "orbital make-up of the electronic states", "method": {"name": "r²SCAN, with Löwdin's projections of the states", "program": "our DFT code", "known_error": "In our tests on 61 crystals, our DFT code and VASP agreed within 0.05 eV on a centre and 1 point on a share nine times in ten, but another choice of orbitals often changes a share by 10 to 60% of itself, and typically moves a centre by 0.1 eV, or by 0.3 for an early metal's d and 0.7 for a metal's p."}, "notes": ["Our DFT code projects the states on free atoms' orbitals, made orthogonal by Löwdin's method, and our own script averages over energy, so counts and shares are approximate.", "A shell's centre is the mean energy of the middle 80% of its filled states, over all its element's atoms, and its marks are the means around their 10% and 90% points. Its count includes its share of the bonds, so a formally empty shell has one too.", "What a shell has below the lowest energy that is counted, as in the 2s bands of N, O and F, is left out, so its count can be short.", "Energies are from the valence-band top, and states are counted down to −12 eV. A shell may have gaps between its marks, so its centre is a mean and needn't be a level. Weight in a distant band can pull a mark far out, and the centre too.", "The shares of the highest filled and the lowest empty state are means over any states that are degenerate with them. Those within 0.3 eV can differ, since a flatter band nearby can outweigh that state.", "The rest of the states lies in shells that aren't named, such as most elements' outer s, or in no orbital, as between the atoms. Most metals' empty p shells aren't projected on, so their neighbours' counts and shares take in part of that weight.", "The empty d shell of Ca is projected on for the shares, and not for the counts.", "The d shell of Ca is wide enough to take in part of the neighbours' states, so its weight in the filled states can be too high.", "These states are calculated without spin–orbit coupling, which would split W 5d.", "The remaining notes are on the crystal's structure and ground state.", "The gap in r²SCAN is typically 20 to 30% too narrow, by our tests."], "structure": {"cell": {"a": 5.725, "b": 5.878, "c": 6.563, "alpha": 73.29, "beta": 69.71, "gamma": 63.51}, "sites": [["Ca", "2i", 0.0854, 0.195, 0.1843], ["Ca", "2i", 0.3549, 0.5631, 0.279], ["W", "2i", 0.3395, 0.0656, 0.6982], ["N", "2i", 0.0691, 0.3751, 0.7693], ["N", "2i", 0.3168, 0.8863, 0.4863], ["N", "2i", 0.4191, 0.82, 0.9334]], "relaxed_in": "r²SCAN", "starting_structure": "a guess, made by putting other elements into another crystal's structure, and relaxing or resizing it with learned potentials"}, "values": {"filled_shells": {"W 5d": {"electrons_per_atom": 3.9, "centre_eV": -4.24, "lower_mark_eV": -5.7, "upper_mark_eV": -0.6}, "N 2p": {"electrons_per_atom": 4.4, "centre_eV": -3.58, "lower_mark_eV": -5.4, "upper_mark_eV": -2.0}}, "shares_within_0.3_eV_of_the_valence_band_top_percent": {"W 5d": 58, "N 2p": 18, "Ca 3d": 12, "the rest": 13}, "shares_within_0.3_eV_of_the_conduction_band_bottom_percent": {"Ca 3d": 49, "W 5d": 31, "N 2p": 13, "the rest": 7}, "shares_of_the_highest_filled_state_percent": {"W 5d": 60, "N 2p": 18, "Ca 3d": 11, "the rest": 11}, "shares_of_the_lowest_empty_state_percent": {"Ca 3d": 52, "W 5d": 31, "N 2p": 11, "the rest": 7}}, "ground_state": {"method": "r²SCAN", "program": "our DFT code", "energy_above_hull_meV_per_atom": 99, "magnetic_order": "none"}, "run_times": {"this_property": ["Our DFT code, r²SCAN single point with density of states, 2 runs (12 atoms, 100 k-points, 1,089-point k-mesh for the density of states): 33 to 36 s each on 16 vCPUs (AMD EPYC).", "Of these, the runs added for the analysis of the shells (methods run: r²SCAN) used 9.6 vCPU-minutes.", "Of these, the runs added for the analysis of the band edges (methods run: r²SCAN) used 8.8 vCPU-minutes.", "A calculation may also rest on runs that weren't added for it."]}}